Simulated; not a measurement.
{"formula": "ZrNi3Zn2", "space_group": "P-3m1", "property": "plasma frequency and Fermi velocity", "method": {"name": "r²SCAN", "program": "The DFT code and BoltzTraP2 26.3.1", "known_error": "In our tests on 28 metals, its plasma frequencies missed the measured ones by 13% in the median and were mostly too high, most of all in the magnets Fe and FeSn, at 1.7 and 2.6 times the measured."}, "notes": ["BoltzTraP2 interpolated the bands from 1103 irreducible k-points. The sums over the Fermi surface are at 300 K, without spin–orbit coupling. The plasma frequency is Drude's, unscreened. All electrons are taken to have one mean free path λ, which isn't calculated. Correlations that make electrons heavier are left out.", "These are the figures of the magnetic order that is given, and can change much with that order."], "caution": "The crystal's structure or ground state is in some doubt; see the notes after the results.", "structure": {"cell": {"a": 4.187, "c": 10.384}, "sites": [["Zr", "2d", "1/3", "2/3", 0.1731], ["Ni", "2c", 0, 0, 0.2702], ["Ni", "2d", "1/3", "2/3", 0.4236], ["Ni", "2d", "1/3", "2/3", 0.9207], ["Zn", "1a", 0, 0, 0], ["Zn", "1b", 0, 0, 0.5], ["Zn", "2d", "1/3", "2/3", 0.6619]], "relaxed_in": "r²SCAN", "starting_structure": "a guess, made by putting other elements into a known structure and scaling its cell"}, "values": {"plasma_frequency_eV": 3.66, "rms_fermi_velocity_1e5_m_per_s": 3.56, "resistivity_times_mean_free_path_1e-16_ohm_m2": 13.9, "lowest_plasma_frequency_eV": 2.54, "highest_plasma_frequency_eV": 4.11, "resistivity_times_mean_free_path_along_best_axis_1e-16_ohm_m2": 11.3, "resistivity_times_mean_free_path_along_worst_axis_1e-16_ohm_m2": 26.0, "spin_polarisation_of_current_percent": -4}, "ground_state": {"method": "r²SCAN", "program": "dft", "energy_above_hull_meV_per_atom": 61, "magnetic_order": "ferrimagnetic", "kind_of_order_is_decided_in_this_method": false}, "notes_on_the_results": {"notes": ["The plasma frequency is 4.11 eV in the ab plane and 2.54 along c, with a root mean square of 3.66.", "The resistivity times λ is 11.3 × 10⁻¹⁶ Ω m² in the ab plane and 26.0 along c, with a harmonic mean of 13.9.", "The mean plasma frequency is 2.54 eV for the majority spin and 2.64 eV for the minority spin, which add in squares. In these sums the two spins have 0.27 and 0.26 states per eV and atom, with root-mean-square velocities of 3.45 and 3.67 × 10⁵ m/s. With one relaxation time, the current's spin polarisation is 4%, in favour of the minority spin.", "The remaining notes are on the crystal's structure and ground state.", "DFT often gives a metal weak moments that the real one lacks, so this one's may not be real."]}, "run_times": {"this_property": ["r²SCAN single point with band energies, 9 runs (12 atoms, 576 k-points, spin-polarised): from 13 s (bands at 168 k-points) to 1.7 min (bands at 368 k-points) on 16 vCPUs, summing to 6.3 min.", "BoltzTraP2, band interpolation and Boltzmann transport, 4 runs (12 atoms): from 4 s (12 bands, 68 irreducible k-points) to 11 s (14 bands, 1,103 irreducible k-points) on 4 vCPUs (AMD EPYC), summing to 24 s.", "Together these used 1.7 vCPU-hours."]}}